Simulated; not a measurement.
{"property": "how strain changes a point defect's energies", "host": "α-quartz", "formula": "SiO2", "defect": "F on a site of O paired with an interstitial H", "symbol": "F_O–H_i", "method": "Plane-wave PAW DFT, in a supercell of 144 sites with one k-point away from Γ, Gaussian smearing of 0.01 eV and no symmetry, at 0 K and without vibrations, dispersion or spin–orbit coupling. Each charge starts from its own lowest site, structure and spin, which a search of many sites, rebonded shapes and random moves had found in r²SCAN and HSE06, without strain and with an older build. HSE06 relaxed the atoms to 0.005 eV/Å without strain, and to 0.01 at each strain of the series. DD-r²SCAN and r²SCAN each moved the atoms again, without strain. Each method has its own lattice and elastic constants, and its cutoff's middle is 510 eV in HSE06, 570 eV in DD-r²SCAN and 570 eV in r²SCAN. DD-r²SCAN is a dielectric-dependent global hybrid on r²SCAN, whose 41.7% of exact exchange is the inverse of r²SCAN's optical permittivity. G₀W₀ gives only the slope of the host's gap, on r²SCAN's orbitals and lattice and among 4×4×2 k-points, and warned that its gap or screening isn't converged. Each relaxed cell was searched for lower electronic states. A strained one starts from the unstrained structure and magnetic order, so another form may come lower under strain. Dipoles come from the stress less the perfect supercell's, averaged over the defect's own symmetry. Charged formation energies have Kumagai and Oba's correction, with r²SCAN's static permittivity and its slope in the strain. Their dipoles take the band edge's own slope, in place of the program's estimated offset.", "known_error": "Against measurements, and as a share of their mean size, HSE06 missed the volumes of 12 dopants in Si, Ge, GaAs and diamond by 20% on average, the pressure shifts of 16 levels in Si, Ge, GaAs and InP by 19%, and the traceless dipoles of 6 defects in Si and diamond by 26%, with every clear sign right. Most of those levels' shifts are largely the band's own. No other host was checked, and so no oxide or nitride.", "definitions": "Strain and stress are positive in tension. The conventional cell's a lies along x and its b in the plane of x and y, and tensors are listed as xx, yy, zz, yz, xz and xy. The elastic dipole is minus the formation energy's slope in the strain, with the atoms' chemical potentials fixed. The relaxation volume is that energy's slope in the pressure, where 1 Å³ is 6.24 meV/GPa. It's the crystal's change of volume at a fixed number of sites. An atom's listed neighbours are only its nearest, and may leave out bonds that are over about a tenth longer. A charged defect's values depend on where its electrons go, and have the Fermi level tied to the valence band's top unless they name the conduction band. Where a strain splits either edge, dipoles and slopes take its mean, while the series takes the highest valence state and the lowest conduction one. Under biaxial strain the crystal is a film on the named plane with a free face, and under uniaxial stress a bar along the named direction with free sides, both by linear elasticity. Slopes are for the printed orientation under each equivalent plane or direction. The series takes at each sign the one that lowers the energy most, as if the defect could turn. Each charge is oriented and turned by itself, so the difference of two charges' printed slopes needn't be a level's. The values hold only for the printed form and its copies under the host's symmetry. Any form on an unlike site or along an unlike bond wasn't strained, though it can lie close in energy and have slopes of the other sign.", "notes": ["In this host relaxation volumes, and the slopes that follow from them, can depend on the supercell's size. In r²SCAN a larger supercell changed 5 of 14 tested states' relaxation volumes in this host by 12 to 26%.", "A charged state's volume from the pressure series' energies is rough in this host. A level that involves a strongly relaxed state can depend on the cell. ", "At the charge +2: In the search this pair lay above its separated parts at every Fermi level, so it isn't bound, and would last only while they can't move.", "At the charge -2: In the search this pair lay above its separated parts at every Fermi level, so it isn't bound, and would last only while they can't move.", "In HSE06 the relaxation volume of the charge -2 is 19.0 Å³ by the energies at the two pressures, against 15.4 by the stress, so it's unsure or changes quickly with the volume."], "host_crystal": {"space_group": "P3_221", "a_b_c_Å": {"HSE06": [4.982, 4.982, 5.467], "DD-r²SCAN": [4.904, 4.904, 5.392], "r²SCAN": [4.919, 4.919, 5.416]}, "volume_per_atom_Å3": {"HSE06": 13.06, "DD-r²SCAN": 12.48, "r²SCAN": 12.61}, "bulk_modulus_GPa": {"HSE06": 32, "DD-r²SCAN": 36, "r²SCAN": 38}, "elastic_constants_in_HSE06_GPa": {"C11": 87, "C12": -3, "C13": 7, "C14": 20, "C24": -20, "C33": 94, "C44": 55, "C56": 20, "C66": 45}, "band_gap_eV": {"HSE06": 7.7, "DD-r²SCAN": 10.63, "r²SCAN": 6.61}, "gap_under_pressure_meV_per_GPa": {"HSE06": 105.0, "DD-r²SCAN": 129.0, "r²SCAN": 93.1, "G₀W₀": 77.2}, "dipole_to_add_per_unit_charge_for_the_conduction_band_in_HSE06_eV": [3.5, 3.5, 3.0, 0.0, 0.0, 0.0]}, "states": [{"charge": 2, "net_spin_μB": 0, "structure_in_HSE06": {"point_group_within_0.1_Å": "1", "in_words": "One F has 1 Si at 1.61 Å and 1 H at 1.86 Å, and lies 0.53 Å from a site of O, which in the perfect crystal has 2 neighbours at a mean 1.61 Å. One H lies between the sites, with 1 O at 0.98 Å. One Si lies between the sites, with 3 O at 1.58 to 1.60 Å and 1 O at 1.82 Å. A site of Si, which in the perfect crystal has 4 neighbours at a mean 1.61 Å, is empty, with 3 O at 1.77 to 1.86 Å and 1 F at 2.00 Å from its middle. The host's other largest moves are O by 0.53 Å, O by 0.49 Å, O by 0.48 Å and O by 0.48 Å.", "nearest_atoms_Å": ["H -1.31 -1.64 -0.54", "F 0.33 -0.84 -0.87", "Si 0.39 1.85 1.30", "O -2.16 -2.14 -0.46", "O 0.02 2.45 -0.12", "O -0.57 0.65 1.76", "Si 1.57 -1.66 -1.50", "O 1.90 1.40 1.40", "O 0.03 3.16 2.51", "O -1.48 4.12 4.49"]}, "Bader_charges_and_volumes_in_HSE06": "F -0.87 e and 17.2 Å³; H +0.69 e and 1.7 Å³; Si +3.33 e and 2.9 Å³; the perfect host's O -1.68 e and 18.2 Å³; the perfect host's Si +3.35 e and 2.7 Å³", "elastic_dipole_eV": {"HSE06": [-0.7, -3.1, -2.4, -1.5, 2.4, -2.3], "DD-r²SCAN": [0.1, -3.6, -1.8, -1.3, 2.7, -1.9], "r²SCAN": [0.2, -3.4, -1.1, -1.1, 2.6, -1.8]}, "relaxation_volume_Å3": {"HSE06": -10.3, "DD-r²SCAN": -8.0, "r²SCAN": -6.2}, "relaxation_volume_with_the_Fermi_level_at_the_conduction_band_Å3": {"HSE06": 23.4, "DD-r²SCAN": 33.4, "r²SCAN": 23.7}, "slopes_of_the_formation_energy": {"meV_per_%_of_biaxial_strain": {"(0 0 1)": {"HSE06": 35, "DD-r²SCAN": 33, "r²SCAN": 30}}, "meV_per_%_of_strain_under_uniaxial_stress": {"[1 0 0]": {"HSE06": -1, "DD-r²SCAN": -12, "r²SCAN": -13}, "[1 1 0]": {"HSE06": 54, "DD-r²SCAN": 56, "r²SCAN": 51}, "[0 1 0]": {"HSE06": -3, "DD-r²SCAN": -1, "r²SCAN": -1}}}}, {"charge": 0, "net_spin_μB": 0, "structure_in_HSE06": {"point_group_within_0.1_Å": "1", "in_words": "One F has 1 Si at 1.58 Å, and lies 0.36 Å from a site of O, which in the perfect crystal has 2 neighbours at a mean 1.61 Å. One H lies between the sites, with 1 Si at 1.45 Å. One Si lies between the sites, with 1 H at 1.45 Å and 3 O at 1.60 to 1.63 Å. A site of Si, which in the perfect crystal has 4 neighbours at a mean 1.61 Å, is empty, with 3 O at 1.56 to 1.66 Å and 1 F at 1.93 Å from its middle. The host's other largest moves are O by 0.36 Å.", "nearest_atoms_Å": ["H -1.77 -0.65 -0.95", "Si -0.60 -0.12 -0.29", "F 1.89 0.69 0.97", "O 0.65 -1.01 -0.76", "Si 2.83 -0.03 2.01", "O -0.42 1.42 -0.76", "O -0.85 -0.21 1.31"]}, "Bader_charges_and_volumes_in_HSE06": "F -0.87 e and 16.9 Å³; H -0.70 e and 8.8 Å³; Si +3.23 e and 3.2 Å³", "elastic_dipole_eV": {"HSE06": [6.9, 4.1, 4.8, 1.2, 3.1, -1.2], "DD-r²SCAN": [7.3, 5.5, 5.5, 0.8, 2.4, -1.7], "r²SCAN": [7.3, 5.7, 5.5, 0.6, 2.1, -1.8]}, "relaxation_volume_Å3": {"HSE06": 26.6, "DD-r²SCAN": 27.3, "r²SCAN": 26.2}, "slopes_of_the_formation_energy": {"meV_per_%_of_biaxial_strain": {"(0 0 1)": {"HSE06": -103, "DD-r²SCAN": -119, "r²SCAN": -117}}, "meV_per_%_of_strain_under_uniaxial_stress": {"[1 0 0]": {"HSE06": -60, "DD-r²SCAN": -58, "r²SCAN": -56}, "[1 1 0]": {"HSE06": -23, "DD-r²SCAN": -22, "r²SCAN": -21}, "[0 1 0]": {"HSE06": -65, "DD-r²SCAN": -73, "r²SCAN": -70}}}}, {"charge": -2, "net_spin_μB": 0, "structure_in_HSE06": {"point_group_within_0.1_Å": "1", "in_words": "One H lies between the sites, with 1 Si at 1.53 Å. One F lies between the sites, with 1 Si at 1.71 Å. One O has 1 Si at 1.57 Å and 1 Si at 1.77 Å, and lies 0.61 Å from a site of O, which in the perfect crystal has 2 neighbours at a mean 1.61 Å. A site of O, which in the perfect crystal has 2 neighbours at a mean 1.61 Å, is empty, with 2 Si at 1.25 to 1.35 Å from its middle. The host's other largest moves are Si by 0.54 Å, O by 0.52 Å, O by 0.33 Å and Si by 0.31 Å.", "nearest_atoms_Å": ["O 1.08 0.25 -1.36", "H -1.15 0.20 -0.70", "F 0.38 -0.88 0.70", "Si 0.10 0.68 0.05", "Si -1.72 0.95 1.68", "Si 1.72 -1.06 -1.91", "O 1.49 1.28 0.97", "O 4.13 0.61 0.97"]}, "Bader_charges_and_volumes_in_HSE06": "H -0.71 e and 9.1 Å³; F -0.91 e and 13.9 Å³; O -1.66 e and 16.5 Å³", "elastic_dipole_eV": {"HSE06": [2.0, 3.7, 3.6, -1.2, -2.0, -1.2], "DD-r²SCAN": [3.4, 4.4, 3.9, -1.0, -2.2, -0.8], "r²SCAN": [3.7, 4.7, 3.7, -0.9, -2.0, -0.6]}, "relaxation_volume_Å3": {"HSE06": 15.4, "DD-r²SCAN": 17.4, "r²SCAN": 17.1}, "relaxation_volume_with_the_Fermi_level_at_the_conduction_band_Å3": {"HSE06": -18.2, "DD-r²SCAN": -24.0, "r²SCAN": -12.7}, "slopes_of_the_formation_energy": {"meV_per_%_of_biaxial_strain": {"(0 0 1)": {"HSE06": -52, "DD-r²SCAN": -72, "r²SCAN": -76}}, "meV_per_%_of_strain_under_uniaxial_stress": {"[1 0 0]": {"HSE06": -21, "DD-r²SCAN": -29, "r²SCAN": -29}, "[1 1 0]": {"HSE06": -23, "DD-r²SCAN": -31, "r²SCAN": -33}, "[0 1 0]": {"HSE06": -32, "DD-r²SCAN": -31, "r²SCAN": -33}}}}], "levels": [{"transition": "(+2/0)", "above_the_valence_band_eV": {"HSE06": 2.88, "DD-r²SCAN": 4.66, "r²SCAN": 2.08}, "growth_of_its_distance_from_the_valence_band_meV_per_GPa": {"HSE06": 115, "DD-r²SCAN": 110, "r²SCAN": 101}, "growth_of_its_distance_from_the_conduction_band_meV_per_GPa": {"HSE06": -10, "DD-r²SCAN": 19, "r²SCAN": -8}}, {"transition": "(0/-2)", "above_the_valence_band_eV": {"HSE06": 7.3, "DD-r²SCAN": 9.2, "r²SCAN": 6.37}, "growth_of_its_distance_from_the_valence_band_meV_per_GPa": {"HSE06": -35, "DD-r²SCAN": -31, "r²SCAN": -28}, "growth_of_its_distance_from_the_conduction_band_meV_per_GPa": {"HSE06": 140, "DD-r²SCAN": 160, "r²SCAN": 121}}], "agreement_of_the_methods": "Each of the defect's volumes and slopes has 3 methods. Of the 20 that aren't close to zero, they differ on the sign of 1 (the shift of (+2/0) from the conduction band), and their range is a median 17% of the largest size. They agree on the order of the charges' volumes.", "series_in_HSE06": {"hydrostatic_pressure": {"volume_change_%": [-1.5, 0.0, 1.5], "pressure_GPa": [0.52, 0.0, -0.45], "band_gap_eV": [7.754, 7.702, 7.649], "charge_+2": {"change_in_formation_energy_meV": [-24, 0, 35], "the_same_at_the_conduction_band_meV": [79, 0, -71], "mean_distance_from_F_to_its_1_nearest_Si_Å": [1.609, 1.609, 1.61], "mean_distance_from_H_to_its_1_nearest_O_Å": [0.984, 0.984, 0.985]}, "charge_0": {"change_in_formation_energy_meV": [83, 0, -78], "mean_distance_from_F_to_its_1_nearest_Si_Å": [1.576, 1.576, 1.576], "mean_distance_from_H_to_its_1_nearest_Si_Å": [1.444, 1.445, 1.446]}, "charge_-2": {"change_in_formation_energy_meV": [55, 0, -58], "mean_distance_from_H_to_its_1_nearest_Si_Å": [1.534, 1.533, 1.531], "mean_distance_from_F_to_its_1_nearest_Si_Å": [1.713, 1.713, 1.714]}, "(+2/0)_above_the_valence_band_eV": [2.935, 2.825], "(0/-2)_above_the_valence_band_eV": [7.285, 7.299, 7.309]}, "biaxial_strain_on_(0 0 1)": {"strain_%": [-2.0, -1.0, 0.0, 1.0, 2.0], "stress_GPa": [-1.82, -0.88, 0.0, 0.78, 1.53], "volume_change_per_unit_strain": 1.85, "band_gap_eV": [7.834, 7.768, 7.702, 7.633, 7.55], "rise_of_the_valence_top_beyond_its_mean_slope_meV": [-1, -1, 0, 4, 21], "charge_+2": {"change_in_formation_energy_meV": [-61, -29, 0, 36, 104], "the_same_at_the_conduction_band_meV": [203, 102, 0, -103, -201], "mean_distance_from_F_to_its_1_nearest_Si_Å": [1.608, 1.609, 1.609, 1.61, 1.611], "mean_distance_from_H_to_its_1_nearest_O_Å": [0.984, 0.984, 0.984, 0.984, 0.984]}, "charge_0": {"change_in_formation_energy_meV": [220, 107, 0, -100, -189], "mean_distance_from_F_to_its_1_nearest_Si_Å": [1.576, 1.576, 1.576, 1.576, 1.576], "mean_distance_from_H_to_its_1_nearest_Si_Å": [1.441, 1.443, 1.445, 1.446, 1.448]}, "charge_-2": {"change_in_formation_energy_meV": [139, 65, 0, -63, -142], "mean_distance_from_H_to_its_1_nearest_Si_Å": [1.534, 1.533, 1.533, 1.532, 1.531], "mean_distance_from_F_to_its_1_nearest_Si_Å": [1.712, 1.713, 1.713, 1.714, 1.713]}, "(0/-2)_above_the_valence_band_eV": [7.258, 7.278, 7.299, 7.318, 7.322]}, "uniaxial_stress_along_[1 0 0]_unless_another_is_named": {"strain_%": [-1.0, 0.0, 1.0], "stress_GPa": [-0.8, 0.0, 0.8], "volume_change_per_unit_strain": 0.89, "band_gap_eV": [7.733, 7.702, 7.657], "rise_of_the_valence_top_beyond_its_mean_slope_meV": [0, 0, 13], "charge_+2": {"direction": ["[1 1 0]", null, "[0 1 0]"], "change_in_formation_energy_meV": [-48, 0, 19], "the_same_at_the_conduction_band_meV": [14, 0, -72], "mean_distance_from_F_to_its_1_nearest_Si_Å": [1.61, 1.609, 1.611], "mean_distance_from_H_to_its_1_nearest_O_Å": [0.985, 0.984, 0.985]}, "charge_0": {"direction": ["[1 1 0]", null, "[0 1 0]"], "change_in_formation_energy_meV": [25, 0, -63], "mean_distance_from_F_to_its_1_nearest_Si_Å": [1.576, 1.576, 1.576], "mean_distance_from_H_to_its_1_nearest_Si_Å": [1.444, 1.445, 1.446]}, "charge_-2": {"direction": ["[1 0 0]", null, "[0 1 0]"], "change_in_formation_energy_meV": [29, 0, -61], "mean_distance_from_H_to_its_1_nearest_Si_Å": [1.535, 1.533, 1.534], "mean_distance_from_F_to_its_1_nearest_Si_Å": [1.713, 1.713, 1.713]}, "(0/-2)_above_the_valence_band_eV": [7.301, 7.299, 7.3]}}, "run_times": ["HSE06 relaxation and search for lower states of the perfect supercell, in the DFT code (144 atoms): 24 s on one H200.", "HSE06 relaxation and search for lower states, in the DFT code, 3 runs (145 atoms): 25 to 32 s each on one H100.", "HSE06 relaxations and searches for lower states under strain of the perfect supercell, in the DFT code, 2 runs (144 atoms): 36 to 37 s each on one H100.", "HSE06 relaxations and searches for lower states under strain of the perfect supercell, in the DFT code, 3 runs (144 atoms): 38 to 68 s each on one H200.", "HSE06 relaxations and searches for lower states under strain, in the DFT code, 3 runs (145 atoms): 134 to 158 s each on one H100.", "DD-r²SCAN relaxation and search for lower states of the perfect supercell, in the DFT code (144 atoms): 47 s on one H200.", "DD-r²SCAN relaxation and search for lower states, in the DFT code, 3 runs (145 atoms): 38 to 51 s each on one H100.", "r²SCAN relaxation and search for lower states of the perfect supercell, in the DFT code (144 atoms): 97 s on 8 vCPUs (AMD EPYC).", "r²SCAN relaxation and search for lower states, in the DFT code, 3 runs (145 atoms): 153 to 217 s each on 8 vCPUs (Intel Xeon)."]}